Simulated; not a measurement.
{"material": "Pm-3m NiAl(110) on I4mm BaSrTi₂O₆(100) [perovskite (110)]", "family": "metals on semiconductors and insulators", "design": {"substrate": "BaSrTi2O6", "film": "NiAl", "fit": 1}, "method": "One abrupt interface between two stoichiometric slabs in vacuum, at 0 K, with the film strained to the substrate. Indices are on the axes of each space group's standard setting. Each crystal was relaxed beforehand in r²SCAN+rVV10 in VASP. The learned potential PET-MAD ranked its faces and endings, and with D3 chose the arrangement, and but for magnetic metals and some other magnets set the film's thinning and inner displacements and each slab's far face, which DFT holds as they are. r²SCAN+rVV10 in our DFT code (PAW, 480 eV, dipole correction) relaxed up to 6 Å on each side of the interface, and the same atoms of each slab alone, for up to three pairs of endings. The values are those of the pair with the highest work of separation less the cost of its two cuts, which is the potential's less what the bare slabs gain in DFT. Band edges are those of the unstrained bulk crystals in HSE06, plus any spin–orbit shift from r²SCAN in VASP, lined up by the atoms' potentials in each slab's middle, and followed to the interface along any field there.", "check_against_measurements": {"summary": "The barriers were compared with published measurements on 249 pairs, whatever face was measured and with a pair's two barriers related by its measured gap, and were 0.45 eV off for electrons and 0.53 for holes (root mean square), with the largest misses on wide gaps. Their differences between two substrates under one metal beat predicting none, though for electrons only narrowly without the gaps of over 5 eV, but those between two metals on one substrate didn't: they were 0.44 eV off against 0.38, though 70% of those measured at 0.2 eV or more had the right sign. The works were compared with those of 62 pairs, mostly from liquid drops on ceramics or glass and then raised by 28% (the median by which the solid metals' calculated surface energies exceed their liquids' measured surface tensions), and were 0.76 J/m² too high on average, most of all on nitrides, SiC and diamond, and their differences were worse than predicting none (1.04 against 0.54 J/m²). The dipole is unchecked. Where two metals' barriers were calculated to differ by 0.65 eV or more, the measured difference was typically a third of that, so a ranking of metals is the calculation's, and may not hold in real contacts. The 25 electron barriers that were calculated at 0.6 eV or less, with 1.5 eV or more for holes, were 0.5 eV too low on average. About a fifth of the library was added after this comparison: most of its magnets, ordered alloys and semimetals, every crystal of over 24 atoms, and those with Pr, Nd or a noble gas. Eleven electron barriers with those metals, seven of them Cr's, were then 0.77 eV off, or 0.43 without Cr on BN, which was 2.2 eV too low. Three more were stopped unfinished.", "properties": {"electron barrier": {"bar": "missed, with an error in a change of substrate of 0.63 eV, against a bar of 0.40 and 1.31 for predicting no change", "least_change_taken_as_resolved": "0.65 eV"}, "hole barrier": {"bar": "missed, with an error in a change of substrate of 0.80 eV, against a bar of 0.40 and 1.71 for predicting no change", "least_change_taken_as_resolved": "0.8 eV"}}, "failed": {"a barrier's change between two metals on one substrate": "an error of 0.44 eV, against a bar of 0.40 and 0.38 for predicting no change", "work of separation": "an error in a change of 1.04 J/m², against a bar of 0.45 and 0.54 for predicting no change"}}, "known_limit": "Against measurements of liquid metals on crystals with a gap, this method's works of separation did worse than predicting no change. They are those of ideal, clean faces, and can be many times the measured ones, above all on diamond, SiC and nitrides. Our DFT code often warns that a k-mesh, which is shifted off Γ, lacks the crystal's symmetry. For 107 bulk crystals with that warning, the HSE06 gaps were within 0.1 eV of VASP's. Its effect on the slabs is untested.", "warnings": ["BaSrTi₂O₆ is a small ordered cell, which stands for a crystal whose mixed atoms are usually disordered. Its gap and band edges may differ from a random one's by a few tenths of an eV.", "Nothing tests how far the two crystals would react in time, or whether this interface could be grown. Other faces, endings or oxygen contents can give very different values."], "caution": "Some of these results are doubtful; see the notes after them.", "substrate": {"formula": "BaSrTi2O6", "space_group": "I4mm", "lattice_lengths_A": [5.577, 5.577, 7.928], "face": "(100)", "cells_in_the_ending": 1, "outer_planes_before_relaxing": "O₂, BaSrTi₂O₂ at 1.4 Å, O₄ at 2.8 Å (the cut goes through a plane of O₄, and leaves it partly filled, with O₂)", "on_the_relaxed_bare_face": "each element's outermost atom lies at a depth of 0.0 Å for O, 0.9 Å for Ba, 1.1 Å for Sr and 1.2 Å for Ti", "hse06_gap_eV": 3.31, "r2scan_rvv10_gap_without_spin_orbit_coupling_eV": 2.23, "spin_orbit_coupling_included": true, "bare_ionisation_energy_eV": 7.02, "bare_electron_affinity_eV": 3.72}, "film": {"formula": "NiAl", "space_group": "Pm-3m", "lattice_lengths_A": [2.857, 2.857, 2.857], "face": "(110)", "cells_in_the_ending": 1, "outer_planes_before_relaxing": "NiAl, NiAl at 2.0 Å", "on_the_relaxed_bare_face": "each element's outermost atom lies at a depth of 0.0 Å for Al and 0.2 Å for Ni", "note": "The lattice lengths are the unstrained crystal's, and the bare levels the strained film's.", "bare_work_function_eV": 4.83}, "fit": "4 cells of NiAl(110) on 1 of BaSrTi₂O₆(100), with [001] along [010], in 44.2 Å² and 118 atoms; the film is strained by −1.9% and −2.4% in the plane and +1.4% along its normal", "values": {"electron_barrier_eV": 0.08, "hole_barrier_eV": 3.22, "work_of_separation_J_per_m2": 1.34, "shortest_distance_across_A": 1.8, "interface_dipole_eV": 1.02}, "standard_errors": {"electron_barrier_eV": 0.2, "hole_barrier_eV": 0.2, "interface_dipole_eV": 0.2}, "definitions": {"electron_barrier_eV": "The substrate's conduction edge less the Fermi level.", "hole_barrier_eV": "The Fermi level less the substrate's valence edge.", "work_of_separation_J_per_m2": "The energy to part the interface into two relaxed slabs, with the film still strained.", "shortest_distance_across_A": "The shortest distance between an atom of the substrate and one of the film.", "interface_dipole_eV": "How far joining raises the film's levels against the substrate's, from where a common vacuum level puts them.", "standard_errors": "Rough allowances for tied endings, a field in a slab, charge in r²SCAN's bands or a semimetal's gap on the k-mesh. They aren't statistical, and leave out the method's own error."}, "search": ["the learned potential PET-MAD, with D3's dispersion, relaxed 32 placings, and has a work of separation of 1.33 J/m² for this one", "BaSrTi₂O₆ ends, before relaxing and in one cell of its face, in O₂, BaSrTi₂O₂ at 1.4 Å, O₄ at 2.8 Å (the cut goes through a plane of O₄, and leaves it partly filled, with O₂)", "NiAl ends, before relaxing and in one cell of its face, in NiAl, NiAl at 2.0 Å", "BaSrTi₂O₆'s indices are on its ordered cell's axes, and its (100) is the (110) face of its parent perovskite"], "other_endings": [], "bonding": "shortest distance across 1.80 Å (Al–O, the film's atom first); contacts within 1.17 times their covalent radii and 0.7 Å of both atoms' shortest: Al–O 4.5 per nm² at 1.80–1.81 Å, Ni–Ba 2.3 per nm² at 3.37 Å, Ni–Sr 2.3 per nm² at 3.45 Å", "structure": {"cell_A": [[5.577, 0.0, 0.0], [0.0, 7.928, 0.0], [0.0, 0.0, 44.8]], "symbols": "O O Ba Sr Ti Ti O O O O O O Ba Sr Ti Ti O O O O O O Ba Sr Ti Ti O O O O O O Ba Sr Ti Ti O O O O O O Ba Sr Ti Ti O O O O O O Ba Sr Ti Ti O O O O O O Ba Sr Ti Ti O O O O Ni Al Ni Al Ni Al Ni Al Ni Al Ni Al Ni Al Ni Al Ni Al Ni Al Ni Al Ni Al Ni Al Ni Al Ni Al Ni Al Ni Al Ni Al Ni Al Ni Al Ni Al Ni Al Ni Al Ni Al", "substrate_atoms": 70, "positions_from_the_learned_potential_A": [[1.21, 2.05, 6.65], [4.34, 5.78, 6.65], [5.57, 7.88, 7.57], [5.55, 3.92, 7.82], [3.04, 5.9, 7.82], [2.51, 1.96, 7.81], [2.77, 7.87, 7.7], [2.8, 3.89, 7.81], [4.06, 5.95, 9.31], [1.21, 5.86, 9.01], [1.5, 1.87, 9.3], [4.34, 1.91, 9.03], [2.77, 3.93, 10.58], [2.8, 7.92, 10.57], [5.52, 1.98, 10.54], [0.05, 5.98, 10.53], [5.57, 3.87, 10.53], [0.02, 7.84, 10.54], [1.4, 1.91, 11.94], [4.18, 1.91, 11.94], [4.19, 5.87, 11.95], [1.39, 5.87, 11.95], [0.0, 7.89, 13.34], [0.0, 3.95, 13.34], [2.79, 5.95, 13.34], [2.79, 1.98, 13.34], [2.79, 7.84, 13.34], [2.79, 3.88, 13.34], [4.19, 5.87, 14.73], [1.39, 5.87, 14.73], [1.4, 1.91, 14.73], [4.18, 1.91, 14.73], [2.79, 3.93, 16.13], [2.79, 7.92, 16.13], [0.0, 1.98, 16.13], [0.0, 5.95, 16.13], [0.0, 3.88, 16.13], [0.0, 7.84, 16.13], [1.4, 1.91, 17.52], [4.18, 1.91, 17.52], [4.19, 5.87, 17.52], [1.39, 5.87, 17.52], [0.0, 7.89, 18.91], [0.0, 3.95, 18.91], [2.79, 5.95, 18.91], [2.79, 1.98, 18.91], [2.79, 7.84, 18.91], [2.79, 3.88, 18.91], [4.15, 5.9, 20.4], [1.35, 5.87, 20.29], [1.45, 1.88, 20.4], [4.23, 1.92, 20.3], [2.8, 3.93, 21.66], [2.79, 7.91, 21.66], [0.04, 1.98, 21.7], [5.54, 5.96, 21.7], [0.01, 3.87, 21.73], [5.57, 7.84, 21.77], [1.24, 1.93, 23.31], [4.07, 1.87, 22.97], [4.37, 5.81, 23.32], [1.52, 5.91, 22.97], [0.0, 7.87, 24.7], [0.03, 3.91, 24.6], [2.67, 5.94, 24.34], [2.93, 2.0, 24.35], [2.81, 7.83, 24.43], [2.8, 3.87, 24.44], [1.37, 5.79, 25.67], [4.24, 1.97, 25.68], [2.8, 1.9, 37.98], [4.2, 3.88, 38.15], [2.8, 3.88, 35.99], [4.2, 1.9, 36.04], [2.8, 1.9, 33.99], [4.2, 3.88, 33.98], [2.8, 3.87, 31.95], [4.2, 1.89, 31.95], [2.83, 1.89, 29.9], [4.19, 3.89, 29.93], [2.79, 3.88, 28.01], [4.21, 1.91, 27.47], [2.8, 5.86, 37.98], [4.2, 7.84, 38.15], [2.8, 7.84, 35.99], [4.2, 5.86, 36.04], [2.8, 5.86, 33.99], [4.2, 7.84, 33.98], [2.8, 7.84, 31.95], [4.2, 5.86, 31.94], [2.78, 5.86, 29.9], [4.19, 7.83, 29.93], [2.8, 7.84, 27.99], [4.2, 5.86, 27.84], [0.01, 1.9, 37.98], [1.41, 3.88, 38.15], [0.01, 3.88, 35.99], [1.41, 1.9, 36.04], [0.01, 1.9, 33.99], [1.41, 3.88, 33.98], [0.01, 3.87, 31.95], [1.41, 1.89, 31.94], [5.57, 1.89, 29.91], [1.41, 3.86, 29.93], [0.02, 3.88, 28.02], [1.4, 1.9, 27.84], [0.01, 5.86, 37.98], [1.41, 7.84, 38.15], [0.01, 7.84, 35.99], [1.41, 5.86, 36.04], [0.01, 5.86, 33.99], [1.41, 7.84, 33.98], [0.01, 7.84, 31.94], [1.41, 5.86, 31.95], [0.04, 5.86, 29.91], [1.41, 7.85, 29.93], [0.01, 7.84, 28.02], [1.4, 5.86, 27.46]], "relaxed_positions_A": [[1.21, 2.05, 6.65], [4.34, 5.78, 6.65], [5.57, 7.88, 7.57], [5.55, 3.92, 7.82], [3.04, 5.9, 7.82], [2.51, 1.96, 7.81], [2.77, 7.87, 7.7], [2.8, 3.89, 7.81], [4.06, 5.95, 9.31], [1.21, 5.86, 9.01], [1.5, 1.87, 9.3], [4.34, 1.91, 9.03], [2.77, 3.93, 10.58], [2.8, 7.92, 10.57], [5.52, 1.98, 10.54], [0.05, 5.98, 10.53], [5.57, 3.87, 10.53], [0.02, 7.84, 10.54], [1.4, 1.91, 11.94], [4.18, 1.91, 11.94], [4.19, 5.87, 11.95], [1.39, 5.87, 11.95], [0.0, 7.89, 13.34], [0.0, 3.95, 13.34], [2.79, 5.95, 13.34], [2.79, 1.98, 13.34], [2.79, 7.84, 13.34], [2.79, 3.88, 13.34], [4.19, 5.87, 14.73], [1.39, 5.87, 14.73], [1.4, 1.91, 14.73], [4.18, 1.91, 14.73], [2.79, 3.93, 16.13], [2.79, 7.92, 16.13], [0.0, 1.98, 16.13], [0.0, 5.95, 16.13], [0.0, 3.88, 16.13], [0.0, 7.84, 16.13], [1.4, 1.91, 17.52], [4.18, 1.91, 17.52], [4.19, 5.87, 17.52], [1.39, 5.87, 17.52], [0.0, 7.89, 18.91], [0.0, 3.95, 18.91], [2.79, 5.95, 18.91], [2.79, 1.98, 18.91], [2.79, 7.84, 18.91], [2.79, 3.88, 18.91], [4.14, 5.9, 20.39], [1.35, 5.87, 20.28], [1.45, 1.88, 20.39], [4.22, 1.92, 20.29], [2.8, 3.93, 21.67], [2.78, 7.91, 21.66], [0.04, 1.99, 21.7], [5.55, 5.96, 21.7], [0.01, 3.87, 21.7], [5.57, 7.83, 21.75], [1.23, 1.93, 23.29], [4.07, 1.88, 22.97], [4.37, 5.81, 23.3], [1.53, 5.91, 22.96], [0.0, 7.87, 24.66], [0.03, 3.91, 24.59], [2.67, 5.94, 24.35], [2.94, 1.99, 24.36], [2.81, 7.83, 24.39], [2.79, 3.87, 24.41], [1.36, 5.8, 25.67], [4.24, 1.97, 25.68], [2.8, 1.9, 38.02], [4.2, 3.88, 38.18], [2.8, 3.88, 36.02], [4.2, 1.89, 36.07], [2.8, 1.89, 34.02], [4.2, 3.88, 34.01], [2.8, 3.88, 31.95], [4.2, 1.89, 31.96], [2.83, 1.89, 29.89], [4.19, 3.89, 29.93], [2.8, 3.88, 28.02], [4.21, 1.9, 27.48], [2.8, 5.86, 38.02], [4.2, 7.84, 38.18], [2.8, 7.84, 36.02], [4.2, 5.86, 36.07], [2.8, 5.86, 34.02], [4.2, 7.84, 34.01], [2.8, 7.84, 31.95], [4.19, 5.86, 31.95], [2.77, 5.86, 29.9], [4.19, 7.82, 29.93], [2.8, 7.84, 28.01], [4.2, 5.86, 27.82], [0.01, 1.9, 38.02], [1.41, 3.88, 38.18], [0.01, 3.88, 36.02], [1.41, 1.89, 36.07], [0.01, 1.89, 34.02], [1.41, 3.88, 34.01], [0.01, 3.88, 31.95], [1.41, 1.89, 31.95], [5.56, 1.89, 29.91], [1.41, 3.86, 29.94], [0.02, 3.88, 28.04], [1.4, 1.9, 27.81], [0.01, 5.86, 38.02], [1.41, 7.84, 38.18], [0.01, 7.84, 36.02], [1.41, 5.86, 36.07], [0.01, 5.86, 34.02], [1.41, 7.84, 34.01], [0.01, 7.84, 31.94], [1.41, 5.86, 31.96], [0.04, 5.86, 29.92], [1.42, 7.86, 29.93], [0.02, 7.84, 28.04], [1.4, 5.85, 27.47]], "largest_force_eV_per_A": 0.017}, "notes_on_the_results": {"warnings": ["BaSrTi₂O₆'s bare levels, and so the dipole, are those of its partly filled plane, and may be far from a real surface's. So may the line-up, where the crystals hardly bond.", "The Fermi level has reached r²SCAN's own conduction band, whose carriers hold it back, so the barriers are less sure. The edges are read just behind the relaxed atoms."]}, "run_times": ["structure search with the learned potential PET-MAD and D3 (118 atoms): 198 s on 16 vCPUs (AMD EPYC).", "r²SCAN+rVV10 potentials and edges of a bulk crystal in our DFT code (10 atoms): 10 s on 16 vCPUs (AMD EPYC).", "HSE06 band edges of a bulk crystal in our DFT code (10 atoms): 11 s on 16 vCPUs (AMD EPYC).", "r²SCAN+rVV10 relaxation of a slab in our DFT code, 3 runs (48 to 118 atoms): 45 to 197 s each on 16 vCPUs (AMD EPYC, Intel Xeon).", "r²SCAN+rVV10 single point of a slab in our DFT code, 3 runs (48 to 118 atoms): 31 to 267 s each on 16 vCPUs (AMD EPYC)."]}